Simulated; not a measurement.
{"property": "nucleation of a metal on a surface: a small cluster, flat against heaped", "metal": "Ag", "atoms": 5, "substrate": "TiN(111), with a full layer of O in the places of the next N", "series": ["Ag clusters on TiN(111), with a full layer of O in the places of the next N, by the number of atoms", "Clusters of 5 atoms on TiN(111), with a full layer of O in the places of the next N, by the metal", "Clusters of 5 Ag atoms, by the substrate"], "slab": "The slab was cut from the bulk crystal, with 7 atomic layers, of which 4 are Ti. The lowest 3 are held at the bulk's places. A held layer of O covers its back. Its cell has 108 atoms. The full, ordered layer is an idealised ending.", "method": "Plane-wave PAW DFT, with a dipole correction, a 3×3 k-mesh and 0.15 eV of Gaussian smearing, from which the energies are extrapolated to none. r²SCAN+rVV10 (cutoff 570 eV) chose the structures. RPBE (510 eV) and PBEsol (510 eV) relaxed those again wherever they give a value, with no wider search. All are on r²SCAN+rVV10's lattice. In the DFT code each final energy had a search for lower electronic states with collinear spins, which doesn't try every magnetic order. There is no spin–orbit, zero-point or thermal term, and no vibrations were calculated. The free atom is in each method's lowest state, which needn't be the real atom's.", "search": "The learned potentials PET-MAD-S v1.6.0 and PET-OMat-S v1.0.0 (with D3) and a third one relaxed 486 random, grown and altered starts, and any that split or came within 4.3 Å of its periodic image was dropped. r²SCAN+rVV10 at 450 eV on a 2×2 k-mesh shifted off Γ began to relax 17 of their low structures, and went on with 8, of which 5 had the full settings. A potential also chose some of the relaxations' steps, but every structure here ends on DFT's own forces (at most 0.06 eV/Å, or 0.08 in the other relaxed methods).", "definitions": "A cluster is heaped if an atom sits on top of others, or stands over 1.2 Å above one and clearly further from the slab, so an upright one counts. Any other is called flat, and can be tilted, puckered or even three-dimensional. Either may be a saddle. One under which a bond of the slab has parted counts apart, as reacted. Reactions, alloying and defects weren't searched for. But for their difference, the energies are of the lower of flat and heaped, and a positive binding is a gain.", "known_errors": "This method missed our own marks against measurements. In r²SCAN+rVV10, dimers' binding on metals had a median error of 47% (0.09 eV; always guessing the measured median gives 34%), too strong in 6 of 14, with the right sign in 10 of 11 changes over 0.1 eV. Lone atoms' binding, nearly all on metals, had a median error of 26% (0.53 eV; always guessing the measured median gives 15%), too strong in 21 of 26, with the right sign in 48 of 62 changes over 0.1 eV. Whether the flat cluster of six is the lower gave the observed wetting in 50 of 59 pairs, and wrongly said 'wets' in 9 and 'does not wet' in 0, while guessing that metals alone are wetted gets 50. No nitride, silica or passivated face was among these. A search of twice the effort from another seed, on 25 random pairs of this sort, ended over 0.1 eV lower for 8 of 129 structures and as much higher for 1 (by at most 1.2 eV, or 11% of that one's binding against free atoms). It found 6 forms that the first hadn't, and missed 3. With a denser mesh (and a metal one layer thicker) or a wider sheet, the binding per atom of 12 clusters of four against free atoms moved by at most 0.09 eV (2%). Heaped less flat moved by at most 0.11 eV (10% of its mean size), but for one case whose new search missed the lowest heap, by 2.0 eV.", "note": "Its flat form's atoms differ in height by 0.8 Å, so that form isn't a level layer.", "energies_eV": {"heaped less flat, for the whole cluster (positive if flat is lower)": {"r²SCAN+rVV10": -0.35, "PBEsol": -0.71}, "binding per atom, against lone adatoms": {"r²SCAN+rVV10": 0.64, "RPBE": 0.75, "PBEsol": 0.75}, "binding of the last atom, against a lone adatom": {"r²SCAN+rVV10": 0.63, "RPBE": 1.38, "PBEsol": 0.92}, "energy per atom over the bulk metal": {"r²SCAN+rVV10": 1.25, "RPBE": 0.74, "PBEsol": 1.24}, "binding per atom, against free atoms": {"r²SCAN+rVV10": 1.92, "RPBE": 1.28, "PBEsol": 1.85}, "binding against two clusters, of 3 and 2 atoms": {"r²SCAN+rVV10": 1.17, "RPBE": 1.04, "PBEsol": 1.43}}, "agreement_on_the_sign": {"heaped less flat, for the whole cluster (positive if flat is lower)": "all 2 methods agree", "binding per atom, against lone adatoms": "all 3 methods agree"}, "changes_of_form": ["In RPBE the flat cluster became heaped.", "Of the flat structures that r²SCAN+rVV10 followed, 6 became heaped. So the one that is given may be barely stable, or a saddle."], "structures_in_r²SCAN+rVV10": {"surface_cell_ang": [[10.35, 0.0], [-5.17, 8.96]], "flat": {"shape": "three-dimensional", "raised_atoms": 0, "distances_between_neighbours_ang": [2.65, 2.65, 2.72, 2.72, 2.73, 2.73], "each_atom's_nearest_in_the_slab_ang": ["O 2.58, O 2.69", "O 3.36", "O 2.53, O 2.69", "O 2.54, O 2.69", "O 2.57, O 2.69"], "heights_over_the_clean_slab's_highest_atom_but_H_ang": [2.2, 3.0, 2.17, 2.17, 2.2], "largest_move_of_a_slab_atom_but_H_ang": 0.08, "bader_charge_e": 1.06, "atoms'_Hirshfeld_moments_muB": [0.0, 0.0, 0.0, 0.0, 0.0], "moment_of_the_cell_muB": 0.0, "work_function_eV": 4.72, "binding_within_the_cluster_lifted_off_and_frozen_eV": 6.35, "binding_of_that_frozen_cluster_to_the_slab_eV": 2.92, "distance_to_its_periodic_image_ang": 5.1, "atoms_from_its_middle_ang": ["Ag 2.63 0.00 -0.15", "Ag 0.02 -0.03 0.65", "Ag -2.58 0.05 -0.18", "Ag 1.24 2.26 -0.18", "Ag -1.31 -2.28 -0.15"], "nearest_slab_atoms_ang": ["O -3.83 0.71 -2.28", "O 1.31 3.68 -2.28", "O -1.27 -3.73 -2.27", "O 3.88 -0.76 -2.27", "O 1.31 0.72 -2.38", "O -1.25 -0.76 -2.38", "O -1.25 2.19 -2.32", "Ti -3.00 -0.79 -3.34", "Ti 2.20 2.22 -3.34", "Ti -0.40 -2.27 -3.33", "Ti 2.19 -0.78 -3.33", "O -3.84 -2.26 -2.31", "O 3.90 2.21 -2.31"]}, "heaped": {"shape": "planar", "raised_atoms": 2, "distances_between_neighbours_ang": [2.61, 2.61, 2.66, 2.66, 2.73, 2.73, 2.85], "each_atom's_nearest_in_the_slab_ang": ["O 2.25", "O 4.71", "O 2.24", "O 4.71", "O 2.25"], "heights_over_the_clean_slab's_highest_atom_but_H_ang": [2.23, 4.46, 2.25, 4.46, 2.23], "largest_move_of_a_slab_atom_but_H_ang": 0.07, "bader_charge_e": 0.82, "atoms'_Hirshfeld_moments_muB": [0.0, 0.0, 0.0, 0.0, 0.0], "moment_of_the_cell_muB": 0.0, "work_function_eV": 4.16, "binding_within_the_cluster_lifted_off_and_frozen_eV": 6.91, "binding_of_that_frozen_cluster_to_the_slab_eV": 2.71, "distance_to_its_periodic_image_ang": 6.2, "atoms_from_its_middle_ang": ["Ag 2.44 1.23 -0.90", "Ag 1.11 0.92 1.33", "Ag 0.09 -0.16 -0.87", "Ag -1.36 -0.49 1.33", "Ag -2.29 -1.49 -0.90"], "nearest_slab_atoms_ang": ["O 0.30 -0.51 -3.08", "O 2.90 0.99 -3.09", "O -2.31 -2.01 -3.09", "O -2.29 0.98 -3.11", "O 0.30 2.47 -3.11"]}}, "lone_adatom": {"binding_against_the_free_atom_eV": {"r²SCAN+rVV10": 1.29, "RPBE": 0.53, "PBEsol": 1.1}, "in_r²SCAN+rVV10": {"each_atom's_nearest_in_the_slab_ang": ["O 2.39, O 2.39, O 2.39"], "heights_over_the_clean_slab's_highest_atom_but_H_ang": [1.74], "largest_move_of_a_slab_atom_but_H_ang": 0.08, "bader_charge_e": 0.73, "atoms'_Hirshfeld_moments_muB": [0.0], "moment_of_the_cell_muB": 0.0, "work_function_eV": 4.26}}, "free_atom's_unpaired_electrons": {"r²SCAN+rVV10": 1.0, "RPBE": 1.0, "PBEsol": 1.0}, "bulk_metal_cohesive_energy_eV": {"r²SCAN+rVV10": 3.17, "RPBE": 2.02, "PBEsol": 3.09}, "clean_slab_in_r²SCAN+rVV10": {"work_function_eV": 5.64}, "other_runs": "Those of the lone adatom, the clean slab and the other references are in this pair's record of two atoms, and each smaller cluster's in its own.", "run_times": ["relaxations with a learned potential, and not DFT, 5 runs (113 atoms): 1 to 29 s each on one shared H100.", "search for a cluster's structures on the learned potential PET-MAD-S v1.6.0 (113 atoms): 577 s on 8 vCPUs (Intel Xeon).", "search for a cluster's structures on the learned potential PET-OMat-S v1.0.0 (113 atoms): 313 s on 8 vCPUs (Intel Xeon).", "r²SCAN+rVV10 points of a first look at a cluster, in the DFT code, 5 runs (113 atoms): 76 to 332 s each on 8 vCPUs (AMD EPYC, Intel Xeon).", "r²SCAN+rVV10 points of a first look at a cluster (first steps chosen on PET-MAD-S v1.6.0, corrected to them), in the DFT code, 5 runs (113 atoms): 123 to 663 s each on 8 vCPUs (AMD EPYC, Intel Xeon).", "r²SCAN+rVV10 points of a first look at a cluster (first steps chosen on PET-OMat-S v1.0.0, corrected to them), in the DFT code, 7 runs (113 atoms): 88 to 380 s each on 8 vCPUs (AMD EPYC, Intel Xeon).", "r²SCAN+rVV10 points that relax a cluster (first steps chosen on PET-MAD-S v1.6.0, corrected to them), in the DFT code (113 atoms): 1,063 s on 8 vCPUs (Intel Xeon).", "r²SCAN+rVV10 points that relax a cluster, with the search for lower states, in the DFT code, 3 runs (113 atoms): 448 to 981 s each on 32 vCPUs (AMD EPYC, Intel Xeon).", "r²SCAN+rVV10 points that relax a cluster, with the search for lower states (first steps chosen on PET-OMat-S v1.0.0, corrected to them), in the DFT code, 2 runs (113 atoms): 426 to 2,010 s each on 32 vCPUs (AMD EPYC, Intel Xeon).", "RPBE points that relax a cluster, with the search for lower states, in the DFT code, 3 runs (113 atoms): 201 to 559 s each on 32 vCPUs (AMD EPYC, AMD EPYC 9755, Intel Xeon).", "PBEsol points that relax a cluster, with the search for lower states, in the DFT code, 2 runs (113 atoms): 407 to 519 s each on 32 vCPUs (AMD EPYC 9755, Intel Xeon).", "r²SCAN+rVV10 single points of a cluster lifted off its slab, with the search for lower states, in the DFT code, 2 runs (5 atoms): 196 to 239 s each on 8 vCPUs (AMD EPYC 9755, Intel Xeon)."]}